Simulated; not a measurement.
{"subject": "Segregation of S to the Σ3 (111)[1-10] symmetric tilt boundary of Mo (bcc)", "series": ["Guests at the Σ3 (111)[1-10] symmetric tilt boundary of Mo (bcc), in which the guest changes", "S at the grain boundaries of Mo (bcc), in which the boundary changes", "S at the Σ3 (111)[1-10] symmetric tilt boundary of bcc metals, in which the host changes"], "method": "Plane-wave PAW r²SCAN, at a cutoff of 450 eV, with no spin–orbit coupling, zero-point energy or entropy. The periodic cell has 120 sites and one guest for every 0.69 nm² of the boundary, 8.9 Å from its images. Its size is fixed, and its second boundary, whose atoms are held, is 13.9 Å away. The learned potential PET-MAD proposed forms at the boundary from 66 starts. r²SCAN relaxed 7 of those forms, mostly the likeliest to be lowest. The perfect crystal, in a cell of 128 sites, was searched likewise. The starts had the guest both on sites and in holes, and an atom that it replaces goes to the perfect crystal. One of the forms at the boundary came instead from our search for this guest's hops. The boundary has more symmetry than the whole cell, so some of the forms that were relaxed may be near copies. Only the lowest of any that match is listed. A guest beside a vacancy wasn't tried, and a large one may lie lower there. Relaxations ran to 0.015 eV/Å, looser than the program's default, on 6 k-points with a Gaussian smearing of 0.25 eV. Each energy is a single point on 30 k-points, at a smearing of 0.15 eV, with a search for lower electronic states, extrapolated to no smearing. In those the program solves a few k-points and interpolates to the rest, which isn't its default, and the search's trials take a coarser mesh. The other cells' meshes are about as dense. The other methods are such single points on r²SCAN's lowest structures, scaled to their own volume of Mo: PBEsol (300 eV, lengths × 0.9932) and RPBE (300 eV, lengths × 1.008). Neighbours are an element's atoms up to 1.25 times as far as its nearest. A segregation energy is a form's energy less that of the guest's lowest form in the perfect crystal, so a negative one means that the boundary binds it. Whether the guest would dissolve or precipitate isn't tested.", "known_errors": "In our tests on 14 cases in metals, twice the area moved the lowest segregation energy by 0.04 eV on average (6% of the mean size, and at most 0.20 eV), and the change in the work of separation by 0.05 eV on average (5% of the mean size, and at most 0.39 eV). Harder searches on other potentials found a form over 0.05 eV lower, in the bulk or at the boundary, in none of 40 random cases, and on the faces in 1 of 40.", "lab_check": "This sort missed its lab check, of segregation energies in metals. Differences between guests' enthalpies in one metal were off by 0.43 eV, or 139% of their measured size. The median of three of our higher-energy boundaries stood for a polycrystal. Ours is the lowest site's energy at 0 K, while a measurement is made hot, and averages over many sites.", "clean_boundary": {"method": "r²SCAN", "crystal": "bcc", "sigma": 3, "disorientation_deg": 60.0, "energy_J_m2": 2.026, "excess_volume_A": 0.26, "work_of_separation_J_m2": 4.41, "roomiest_hole_radius_A": 2.1, "roomiest_hole_radius_in_the_bulk_A": 1.76, "repeat_in_coincidence_cells": 1, "found_by": "A search of 2,861 trials on interatomic potentials, ranked by the learned PET-MAD, varied the grains' slide, the boundary's number of atoms and its repeat, at the crystal's composition. r²SCAN relaxed the lowest candidates, and this is the lowest of those that ended soundly, or the simplest that ties with it. Another form lies within 3% of its energy."}, "doubts": ["Some of these results are doubtful; see the notes after them."], "in_the_perfect_crystal": [{"form": "in place of Mo", "r²SCAN": {"site_without_the_guest": {"neighbours": "14 Mo at a mean 2.91 Å", "Voronoi_volume_A3": 15.6}, "guest_to_neighbours_A": {"Mo": [2.56, 2.56, 2.59, 2.6, 2.84, 2.85, 2.88, 2.89, 2.96, 3.16, 3.19]}, "guest_Voronoi_volume_A3": 15.5, "largest_move_of_the_host_A": 0.04, "guest_Bader_charge_e": -1.05}}], "at_the_boundary": [{"form": "interstitial, on the plane", "r²SCAN": {"nearest_site_of_the_clean_cell_A": 1.97, "guest_to_neighbours_A": {"Mo": [2.22, 2.23, 2.41, 2.44, 2.51, 2.52]}, "guest_Voronoi_volume_A3": 12.9, "largest_move_of_the_host_A": 0.26, "guest_Bader_charge_e": -1.17, "segregation_energy_eV": -2.29}}, {"form": "in place of Mo, 1.2 Å from the plane", "r²SCAN": {"site_without_the_guest": {"neighbours": "10 Mo at a mean 2.76 Å", "Voronoi_volume_A3": 15.4}, "guest_off_that_site_A": 0.38, "guest_to_neighbours_A": {"Mo": [2.34, 2.37, 2.44, 2.62, 2.67, 2.71, 2.75, 2.83]}, "guest_Voronoi_volume_A3": 14.2, "largest_move_of_the_host_A": 0.29, "guest_Bader_charge_e": -1.21, "segregation_energy_eV": -2.25}}, {"form": "in place of Mo, 1.2 Å from the plane (the tightest site)", "r²SCAN": {"site_without_the_guest": {"neighbours": "10 Mo at a mean 2.77 Å", "Voronoi_volume_A3": 15.4}, "guest_off_that_site_A": 0.38, "guest_to_neighbours_A": {"Mo": [2.34, 2.39, 2.43, 2.48, 2.52, 2.72, 2.86]}, "guest_Voronoi_volume_A3": 14.2, "largest_move_of_the_host_A": 0.32, "guest_Bader_charge_e": -1.2, "segregation_energy_eV": -2.23}}, {"form": "near a site of Mo, whose atom it has pushed into a hole, 2.6 Å from the plane", "r²SCAN": {"site_without_the_guest": {"neighbours": "13 Mo at a mean 2.93 Å", "Voronoi_volume_A3": 17.0}, "guest_to_the_pushed_atom_A": 2.22, "guest_off_that_site_A": 0.8, "guest_to_neighbours_A": {"Mo": [2.22, 2.26, 2.38, 2.49, 2.6, 2.61]}, "guest_Voronoi_volume_A3": 13.2, "largest_move_of_the_host_but_for_the_pushed_atom_A": 0.2, "guest_Bader_charge_e": -1.18, "segregation_energy_eV": -1.86}}], "lowest_form": {"segregation_energy_eV": {"r²SCAN": -2.29, "PBEsol": -2.0, "RPBE": -2.0}, "agreement": "The methods agree on the sign. In r²SCAN, PBEsol and RPBE the boundary binds the guest. They span 0.29 eV, or 13% of the largest."}, "cohesion": {"method": "The cell is parted at the weakest cut that was found for the clean boundary (others may be as weak) by 13 Å of vacuum, with a dipole correction, and relaxed. The change in the work of separation is the guest's energy on the faces less that in its lowest form at the boundary (Rice and Wang's measure), so a positive one strengthens it and a negative one embrittles it. This is ideal brittle parting, with no plasticity, and it matters only as far as the guest gathers there. r²SCAN relaxed 2 of the potential's forms on the faces.", "lab_check": "This sort passed its lab check, of the sign of a guest's effect on cohesion in metals. Most of those measurements are loose, and the size of the change is unchecked.", "with_the_guest_in_its_lowest_form_on_or_just_under_either_face": {"form": "added, 1.0 Å beyond the outermost plane of a face", "r²SCAN": {"guest_to_neighbours_A": {"Mo": [2.47, 2.48, 2.48, 2.59]}, "largest_move_of_the_host_A": 0.12, "guest_Bader_charge_e": -0.99, "change_in_work_function_eV": 0.11, "segregation_energy_eV": -4.32}, "change_in_work_of_separation_eV_per_guest": {"r²SCAN": -2.03, "PBEsol": -1.82, "RPBE": -2.03}, "at_this_coverage": {"r²SCAN": {"J_m2": -0.47, "percent_of_the_clean_work": -10.7}}, "agreement": "The methods agree on the sign. In r²SCAN, PBEsol and RPBE it lowers the work of separation of the boundary. They span 0.21 eV, or 10% of the largest."}, "with_the_guest_left_where_that_cut_finds_it": "the same form"}, "structure": {"about": "The lowest form at the boundary, relaxed in r²SCAN, in Å, from the guest outwards. The boundary is normal to z.", "cell": [[8.912, 0.0, 0.0], [4.456, 7.718, 0.0], [0.0, 0.0, 27.811]], "atoms": "S 0.00 0.00 0.00; Mo 0.51 0.14 2.16; Mo 0.42 0.32 -2.16; Mo -1.84 1.56 -0.01; Mo 0.45 -2.39 0.00; Mo -1.90 -1.05 -1.28; Mo -1.84 -1.17 1.27; Mo 2.61 1.47 0.00; Mo 0.46 2.74 1.25; Mo 2.66 -1.02 -1.25; Mo 0.40 2.89 -1.23; Mo 2.72 -1.16 1.23; Mo -1.79 1.43 2.92; Mo 0.39 -2.30 -2.93; Mo -1.86 1.60 -2.92; Mo 0.46 -2.47 2.91; Mo 2.71 1.43 2.92; Mo 2.64 1.60 -2.92; Mo -1.84 -0.98 -3.85; Mo -1.76 -1.16 3.84; Mo -4.00 0.14 1.96; Mo -1.83 -3.58 -1.96; Mo -4.07 0.29 -1.96; Mo -1.77 -3.72 1.95; Mo -4.05 -2.37 0.00; Mo 0.47 2.70 3.84; Mo 2.62 -0.99 -3.85; Mo 0.48 0.12 4.79; Mo 0.39 2.88 -3.85; Mo 0.39 0.31 -4.80; Mo 2.70 -1.17 3.84; Mo -4.07 -2.28 -2.89; Mo -4.00 -2.45 2.88; Mo 4.90 2.71 1.23; Mo 4.84 2.86 -1.23; Mo -1.76 1.40 5.63; Mo 0.39 -2.26 -5.63; Mo -1.84 1.60 -5.63; Mo 0.47 -2.46 5.62; Mo -3.99 0.11 4.71; Mo -1.85 -3.55 -4.72; Mo -4.07 0.30 -4.72; Mo -1.76 -3.74 4.71; Mo 2.70 1.40 5.63; Mo 2.62 1.60 -5.63; Mo 4.92 2.70 3.83; Mo 4.84 2.87 -3.84; Mo -1.85 -0.97 -6.55; Mo -1.76 -1.18 6.54; Mo 0.47 2.69 6.54; Mo 2.62 -0.97 -6.54; Mo 0.38 2.90 -6.54; Mo 2.71 -1.18 6.54; Mo -4.07 -2.26 -5.62; Mo -3.98 -2.46 5.62; Mo 0.48 0.10 7.44; Mo 0.38 0.32 -7.45; Mo -6.30 -3.58 -1.97; Mo -6.23 -3.73 1.96; Mo -3.98 0.10 7.44; Mo -1.85 -3.54 -7.44; Mo -4.07 0.32 -7.44; Mo -1.75 -3.75 7.44; Mo 4.93 2.68 6.53; Mo 4.84 2.89 -6.54; Mo -6.30 -3.55 -4.72; Mo -1.75 1.38 8.35; Mo -6.21 -3.74 4.71; Mo 0.38 -2.25 -8.36; Mo -1.85 1.61 -8.36; Mo 0.48 -2.48 8.35; Mo 2.71 1.38 8.35; Mo 2.61 1.61 -8.36; Mo -1.85 -0.96 -9.26; Mo -1.75 -1.20 9.25; Mo -4.08 -2.25 -8.36; Mo -3.98 -2.48 8.35; Mo 0.48 2.66 9.25; Mo 2.61 -0.95 -9.26; Mo 0.38 2.90 -9.26; Mo 2.71 -1.19 9.25; Mo 0.48 0.09 10.14; Mo 0.38 0.33 -10.14; Mo -6.30 -3.54 -7.44; Mo -6.21 -3.76 7.43; Mo 4.94 2.66 9.25; Mo 4.83 2.90 -9.26; Mo -3.98 0.10 10.13; Mo -1.85 -3.53 -10.14; Mo -4.08 0.33 -10.14; Mo -1.75 -3.76 10.13; Mo -1.74 1.37 11.06; Mo 0.37 -2.23 -11.07; Mo -1.85 1.63 -11.07; Mo 0.48 -2.49 11.06; Mo 2.71 1.37 11.06; Mo 2.60 1.63 -11.07; Mo -4.08 -2.23 -11.07; Mo -3.97 -2.49 11.06; Mo -1.85 -0.95 -12.00; Mo -1.75 -1.20 11.99; Mo 0.48 2.66 11.99; Mo 2.60 -0.95 -12.00; Mo 0.38 2.91 -12.00; Mo 2.71 -1.20 11.99; Mo -6.30 -3.53 -10.14; Mo -6.20 -3.76 10.13; Mo 0.49 0.08 12.69; Mo 0.37 0.35 -12.70; Mo 4.94 2.66 11.99; Mo 4.83 2.91 -12.00; Mo -3.97 0.08 12.69; Mo -1.85 -3.51 -12.70; Mo -4.08 0.35 -12.70; Mo -1.74 -3.78 12.69; Mo -1.80 1.50 13.90; Mo 0.43 -2.36 13.90; Mo 2.66 1.50 13.90; Mo -6.31 -3.51 -12.70; Mo -6.20 -3.78 12.69; Mo -4.03 -2.36 13.90"}, "notes_on_the_results": {"doubts": ["Some forms at the boundary were set aside, since their host stayed below the clean cell's energy without the guest. So that cell isn't its own lowest form."]}, "run_times": ["relaxations with the learned potential PET-MAD, which propose the guest's sites, 3 runs (120 to 128 atoms): 98 to 232 s each on 16 vCPUs (AMD EPYC).", "r²SCAN relaxation, 20 runs (120 to 129 atoms): 177 to 2,218 s each on 8 vCPUs (AMD EPYC, Intel Xeon).", "r²SCAN single point, with a search for lower electronic states, in the DFT code (128 atoms): 340 s on 16 vCPUs (AMD EPYC).", "r²SCAN single point, with a search for lower electronic states, in the DFT code, 8 runs (120 to 128 atoms): 34 to 62 s each on one H200.", "PBEsol stresses of the perfect crystal, for its lattice, in the DFT code (1 atoms): 5 s on 16 vCPUs (AMD EPYC).", "PBEsol single point, with a search for lower electronic states, in the DFT code, 4 runs (120 to 128 atoms): 20 to 24 s each on one H200.", "PBEsol single point, with a search for lower electronic states, in the DFT code (128 atoms): 144 s on 16 vCPUs (AMD EPYC).", "RPBE stresses of the perfect crystal, for its lattice, in the DFT code (1 atoms): 4 s on 16 vCPUs (AMD EPYC).", "RPBE single point, with a search for lower electronic states, in the DFT code, 3 runs (120 to 128 atoms): 16 to 23 s each on one H200.", "RPBE single point, with a search for lower electronic states, in the DFT code (128 atoms): 100 s on 16 vCPUs (AMD EPYC).", "r²SCAN relaxation, in which at least one calculation stopped for want of memory, 5 runs: 527 to 2,964 s each on 8 vCPUs (AMD EPYC, AMD EPYC 9755, Intel Xeon).", "r²SCAN relaxation (120 atoms): 19 s on one H200.", "r²SCAN relaxation, 3 runs (120 to 121 atoms): 19 to 23 s each on one H100.", "r²SCAN relaxation (119 atoms): 314 s on 16 vCPUs (AMD EPYC).", "r²SCAN single point, with a search for lower electronic states, in the DFT code (121 atoms): 64 s on one H100.", "PBEsol single point, with a search for lower electronic states, in the DFT code (121 atoms): 26 s on one H100.", "RPBE single point, with a search for lower electronic states, in the DFT code, 2 runs (120 to 121 atoms): 25 to 36 s each on one H100."]}